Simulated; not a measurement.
{"series": "Single impacts of F at 5 eV on monoclinic HfO₂(-111), along the normal, aimed at point 1 of an evenly scattered sequence", "what_changes": "the surface's ending or coverage, and with it the atoms at the aim", "about": "These values are gathered from the members' own records, and the series may have further members that aren't given here. A pair of members is compared in the methods that have both. The methods disagree on it if two put it in opposite orders, each by more than any stated margin, and it's otherwise too close to tell if one is within that margin. Signs are counted likewise. A percentage is null where the mean size is within the margin. Agreement between methods doesn't show that they're right.", "quantities": [{"quantity": "the share of its energy that the projectile takes away, in %", "methods_and_checks": ["Each value is from one trajectory of a neutral atom into a slab at rest, by Born–Oppenheimer dynamics in VASP in the functional that is named. It hasn't been checked against measurements. The periodic cells are small, which can change what leaves and the damage. Such cells were tested against much larger ones with Ar, on a learned potential. Where either cell lost an atom off its top, both lost as many in about 70%. The counts of broken bonds differed by 28% of their mean. Bonds are judged by distance."], "members": [{"member": "bare monoclinic HfO₂(-111)", "note": "In r²SCAN: The F stays, and once relaxed lies 0.7 Å above the host's top, bonded to 1 Hf (1.93 Å). Nothing leaves within 252 fs. Once relaxed, the slab's remaining atoms are within 0.3 Å of their places, and no bond between them is broken or new. Its own record lists a doubt.", "r²SCAN": 0.0}, {"member": "fluorinated monoclinic HfO₂(-111), with 18.3 F per nm²", "note": "In r²SCAN: The F stays, and once relaxed lies 1.1 Å above the host's top, bonded to 2 Hf (2.09 to 2.12 Å). Nothing leaves within 238 fs. Once relaxed, the slab's remaining atoms are within 0.9 Å of their places, and no bond between them is broken or new. Its own record lists a doubt.", "r²SCAN": 0.0}]}, {"quantity": "the projectile's greatest depth beneath the top layer of Hf atoms, in Å", "methods_and_checks": ["Each value is from one trajectory of a neutral atom into a slab at rest, by Born–Oppenheimer dynamics in VASP in the functional that is named. It hasn't been checked against measurements. That layer's height is the one above which the slab at rest has about one such atom per 30 Å²."], "members": [{"member": "bare monoclinic HfO₂(-111)", "note": "Its highest Hf, which is bonded to 6 O, lies 0.3 Å above that layer, and its highest atom of any kind 1.2 Å. Its own record lists a doubt.", "r²SCAN": -0.79}, {"member": "fluorinated monoclinic HfO₂(-111), with 18.3 F per nm²", "note": "Its highest Hf, which is bonded to 3 O and 5 F, lies 0.3 Å above that layer, and its highest atom of any kind 2.1 Å. Its own record lists a doubt.", "r²SCAN": -0.88}]}, {"quantity": "the greatest kinetic energy of any of the slab's atoms, in eV", "methods_and_checks": ["Each value is from one trajectory of a neutral atom into a slab at rest, by Born–Oppenheimer dynamics in VASP in the functional that is named. It hasn't been checked against measurements."], "members": [{"member": "bare monoclinic HfO₂(-111)", "note": "Its own record lists a doubt.", "r²SCAN": 2.79}, {"member": "fluorinated monoclinic HfO₂(-111), with 18.3 F per nm²", "note": "Its own record lists a doubt.", "r²SCAN": 1.41}]}, {"quantity": "the potential energy at the step with the greatest force on the projectile, in eV", "methods_and_checks": ["Single points in VASP on structures from one r²SCAN trajectory for each member, counted from the slab at rest and the projectile far away. All the methods share those structures, and what an impact leaves is partly chance, so their agreement doesn't make a jump between members a trend. No such energy has been checked against a measurement."], "members": [{"member": "bare monoclinic HfO₂(-111)", "note": "Its own record lists a doubt.", "r²SCAN": 1.98, "r²SCAN+rVV10": 1.85, "PBEsol": 1.45, "RPBE": 2.66}, {"member": "fluorinated monoclinic HfO₂(-111), with 18.3 F per nm²", "note": "Its own record lists a doubt.", "r²SCAN": 1.18, "r²SCAN+rVV10": 1.08, "PBEsol": 0.8, "RPBE": 1.47}], "agreement": {"margin": 0.2, "all methods": {"on_each_member's_sign": {"agree": 2, "disagree": 0}, "on_each_pair's_order": {"agree": 1, "disagree": 0}}, "r²SCAN+rVV10 against r²SCAN": {"on_each_member's_sign": {"agree": 2, "disagree": 0}, "on_each_pair's_order": {"agree": 1, "disagree": 0}, "mean_difference": -0.115, "mean_absolute_difference_as_percent_of_the_mean_size": 7.3, "mean_absolute_difference_in_changes_between_members_as_percent_of_their_mean_size": 3.8}, "PBEsol against r²SCAN": {"on_each_member's_sign": {"agree": 2, "disagree": 0}, "on_each_pair's_order": {"agree": 1, "disagree": 0}, "mean_difference": -0.455, "mean_absolute_difference_as_percent_of_the_mean_size": 28.8, "mean_absolute_difference_in_changes_between_members_as_percent_of_their_mean_size": 18.8}, "RPBE against r²SCAN": {"on_each_member's_sign": {"agree": 2, "disagree": 0}, "on_each_pair's_order": {"agree": 1, "disagree": 0}, "mean_difference": 0.485, "mean_absolute_difference_as_percent_of_the_mean_size": 30.7, "mean_absolute_difference_in_changes_between_members_as_percent_of_their_mean_size": 48.8}}}, {"quantity": "the lasting energy of the relaxed slab and of all that left it, in eV", "methods_and_checks": ["Single points in VASP on structures from one r²SCAN trajectory for each member, counted from the slab at rest and the projectile far away. All the methods share those structures, and what an impact leaves is partly chance, so their agreement doesn't make a jump between members a trend. No such energy has been checked against a measurement. The periodic cells are small, which can change what leaves and the damage. Such cells were tested against much larger ones with Ar, on a learned potential. Where either cell lost an atom off its top, both lost as many in about 70%. The counts of broken bonds differed by 28% of their mean. Bonds are judged by distance."], "members": [{"member": "bare monoclinic HfO₂(-111)", "note": "Its own record lists a doubt.", "r²SCAN": -3.02, "r²SCAN+rVV10": -3.11, "PBEsol": -3.17, "RPBE": -2.66}, {"member": "fluorinated monoclinic HfO₂(-111), with 18.3 F per nm²", "note": "Its own record lists a doubt.", "r²SCAN": -1.0, "r²SCAN+rVV10": -1.14, "PBEsol": -1.32, "RPBE": -0.6}], "agreement": {"margin": 0.3, "all methods": {"on_each_member's_sign": {"agree": 2, "disagree": 0}, "on_each_pair's_order": {"agree": 1, "disagree": 0}}, "r²SCAN+rVV10 against r²SCAN": {"on_each_member's_sign": {"agree": 2, "disagree": 0}, "on_each_pair's_order": {"agree": 1, "disagree": 0}, "mean_difference": -0.115, "mean_absolute_difference_as_percent_of_the_mean_size": 5.7, "mean_absolute_difference_in_changes_between_members_as_percent_of_their_mean_size": 2.5}, "PBEsol against r²SCAN": {"on_each_member's_sign": {"agree": 2, "disagree": 0}, "on_each_pair's_order": {"agree": 1, "disagree": 0}, "mean_difference": -0.235, "mean_absolute_difference_as_percent_of_the_mean_size": 11.7, "mean_absolute_difference_in_changes_between_members_as_percent_of_their_mean_size": 8.4}, "RPBE against r²SCAN": {"on_each_member's_sign": {"agree": 2, "disagree": 0}, "on_each_pair's_order": {"agree": 1, "disagree": 0}, "mean_difference": 0.38, "mean_absolute_difference_as_percent_of_the_mean_size": 18.9, "mean_absolute_difference_in_changes_between_members_as_percent_of_their_mean_size": 2.0}}}]}